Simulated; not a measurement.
{"series": "Adsorption of water and the alcohols, ROH, on GaN(0001), with OH on three in four of the top Ga atoms and H₂O on the rest", "what_changes": "the group R", "about": "These values are gathered from the members' own records, and the series may have further members that aren't given here. A pair of members is compared in the methods that have both. The methods disagree on it if two put it in opposite orders, each by more than any stated margin, and it's otherwise too close to tell if one is within that margin. Signs are counted likewise. A percentage is null where the mean size is within the margin. Agreement between methods doesn't show that they're right.", "quantities": [{"quantity": "adsorption energy, in eV", "methods_and_checks": ["Plane-wave PAW DFT, with one adsorbate in a periodic slab's cell. A learned potential proposed the poses, r²SCAN+rVV10 relaxed the best, and the other functionals took its lowest structure, which they relaxed again on metals and left as it was elsewhere, so another form may be lower in them. Each value is for the lowest structure found in which the adsorbate stays whole, counted from the clean slab and the free adsorbate, and is negative for binding. A member that reacted in every start, or in effect in its lowest structure, is missing. Reactions weren't searched for and no barrier was calculated, so a member with no remark on a lower product may be only metastable too. Members can also differ in their cell, as each one's coverage shows, and unlike surfaces in their slab's thickness and in how fully they're ended."], "members": [{"member": "H2O", "note": "1.0 per nm²; hydrogen-bonded, with 1 O–H bond of the slab opened; counted from a metastable form of the clean slab; its class is unchecked against measurements", "r²SCAN+rVV10": -0.82, "rev-vdW-DF2": -0.75, "RPBE-D3": -0.65, "HSE06-D3": -0.77, "ωB97M-V": -0.63}, {"member": "MeOH", "note": "1.0 per nm²; hydrogen-bonded; counted from a metastable form of the clean slab; its class is unchecked against measurements", "r²SCAN+rVV10": -0.8, "rev-vdW-DF2": -0.77, "RPBE-D3": -0.61, "HSE06-D3": -0.79, "ωB97M-V": -0.7}, {"member": "EtOH", "note": "1.0 per nm²; hydrogen-bonded; counted from a metastable form of the clean slab; its class is unchecked against measurements", "r²SCAN+rVV10": -0.79, "rev-vdW-DF2": -0.73, "RPBE-D3": -0.65, "HSE06-D3": -0.77, "ωB97M-V": -0.69}, {"member": "iPrOH", "note": "1.0 per nm²; hydrogen-bonded; counted from a metastable form of the clean slab; its class is unchecked against measurements", "r²SCAN+rVV10": -0.91, "rev-vdW-DF2": -0.85, "RPBE-D3": -0.71, "HSE06-D3": -0.89, "ωB97M-V": -0.82}], "agreement": {"margin": 0.05, "all methods": {"on_each_member's_sign": {"agree": 4, "disagree": 0}, "on_each_pair's_order": {"agree": 3, "disagree": 0, "too_close_to_tell": 3}}, "rev-vdW-DF2 against r²SCAN+rVV10": {"on_each_member's_sign": {"agree": 4, "disagree": 0}, "on_each_pair's_order": {"agree": 3, "disagree": 0, "too_close_to_tell": 3}, "mean_difference": 0.055, "mean_absolute_difference_as_percent_of_the_mean_size": 6.6, "mean_absolute_difference_in_changes_between_members_as_percent_of_their_mean_size": 31.6}, "RPBE-D3 against r²SCAN+rVV10": {"on_each_member's_sign": {"agree": 4, "disagree": 0}, "on_each_pair's_order": {"agree": 3, "disagree": 0, "too_close_to_tell": 3}, "mean_difference": 0.175, "mean_absolute_difference_as_percent_of_the_mean_size": 21.1, "mean_absolute_difference_in_changes_between_members_as_percent_of_their_mean_size": 52.6}, "HSE06-D3 against r²SCAN+rVV10": {"on_each_member's_sign": {"agree": 4, "disagree": 0}, "on_each_pair's_order": {"agree": 3, "disagree": 0, "too_close_to_tell": 3}, "mean_difference": 0.025, "mean_absolute_difference_as_percent_of_the_mean_size": 3.0, "mean_absolute_difference_in_changes_between_members_as_percent_of_their_mean_size": 31.6}, "ωB97M-V against r²SCAN+rVV10": {"on_each_member's_sign": {"agree": 4, "disagree": 0}, "on_each_pair's_order": {"agree": 3, "disagree": 0, "too_close_to_tell": 3}, "mean_difference": 0.12, "mean_absolute_difference_as_percent_of_the_mean_size": 14.5, "mean_absolute_difference_in_changes_between_members_as_percent_of_their_mean_size": 78.9}}}]}